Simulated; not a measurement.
{"formula": "Ge3O4", "space_group": "Pbam", "property": "effective masses", "method": {"name": "r²SCAN without spin–orbit coupling or phonons, as the bare bands' conductivity masses, averaged over each edge's carriers at 300 K", "program": "The DFT code and BoltzTraP2 26.3.1", "known_error": "In our tests against HSE06 with spin–orbit coupling, r²SCAN's mean masses were 8% off for the electrons of 12 semiconductors and 13% off for the holes of nine, which were mostly too light."}, "notes": ["A carrier's mass is the harmonic mean over directions.", "The distance to the next band is the least at one k-point, among the states within 0.1 eV of the edge.", "Coordinates of k are in the reciprocal axes of the conventional cell.", "The remaining notes are on the crystal's structure and ground state.", "The gap in r²SCAN is typically 20 to 30% too narrow, by our tests."], "caution": "The crystal's structure or ground state is in some doubt; see the notes after the results.", "values": {"electron_mass_mₑ": 0.76, "electron_masses_by_direction_mₑ": {"along c": 0.31, "along b": 2.5, "along a": 3.1}, "electron_density_of_states_mass_mₑ": 2.0, "effective_density_of_conduction_states_at_300_K_per_cm3": 6.9e+19, "conduction_bottom_at": "near k = (0, 0.28, 0.5)", "distance_to_the_next_conduction_band_eV": 0.0, "hole_mass_mₑ": 1.3, "hole_masses_by_direction_mₑ": {"along c": 0.61, "along a": 2.5, "along b": 4.3}, "hole_density_of_states_mass_mₑ": 1.9, "effective_density_of_valence_states_at_300_K_per_cm3": 6.5e+19, "valence_top_at": "zone-boundary point k = (0, 0, 0.5)", "distance_to_the_next_valence_band_eV": 0.05}, "structure": {"cell": {"a": 8.448, "b": 7.383, "c": 2.903}, "sites": [["Ge", "2a", 0, 0, 0], ["Ge", "4h", 0.1616, 0.3553, 0.5], ["O", "4g", 0.1638, 0.1777, 0], ["O", "4h", 0.1014, 0.8758, 0.5]], "relaxed_in": "r²SCAN", "starting_structure": "a guess, made by putting other elements into another crystal's structure, and relaxing or resizing it with learned potentials"}, "ground_state": {"method": "r²SCAN", "program": "dft", "energy_above_hull_meV_per_atom": 173, "magnetic_order": "none"}, "notes_on_the_results": {"notes": ["The remaining notes are on the crystal's structure and ground state.", "The crystal's relaxation moved far from the starting structure.", "Another structure of this formula, one built by analogy with a form of Pb₃O₄, in space group P4_2/mbc, lies 73 meV per atom below the crystal."]}, "run_times": {"this_property": ["r²SCAN single point with band energies, 2 runs (14 atoms, 60 k-points): 7 s (bands at 1 k-point) and 13 s (bands at 66 k-points) on 4 vCPUs.", "r²SCAN single point with band energies, 5 runs (14 atoms, 60 k-points): from 8 s (bands at 240 k-points) to 12 s (bands at 320 k-points) on 16 vCPUs (AMD EPYC), summing to 54 s.", "BoltzTraP2, band interpolation and Boltzmann transport (14 atoms, 4 bands, 693 irreducible k-points): 30 s on 4 vCPUs (AMD EPYC).", "Together these used 18 vCPU-minutes."]}}